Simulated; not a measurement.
{"formula": "NiMn3Cr8S16", "space_group": "R3m", "property": "effective masses", "method": {"name": "r²SCAN without spin–orbit coupling or phonons, as the bare bands' conductivity masses, averaged over each edge's carriers at 300 K", "program": "The DFT code and BoltzTraP2 26.3.1"}, "notes": ["A carrier's mass is the harmonic mean over directions.", "The distance to the next band is the least at one k-point, among the states within 0.1 eV of the edge.", "A density-of-states mass is that of one band with both spins which would hold as many carriers.", "The moments are held in their order, which a real crystal may have lost at 300 K. Another order, even of nearly the same energy, can halve or double a heavy mass.", "The calculated cell is nearly 2 copies of a smaller one. That folds the bands, so the next band can be the same one, brought from another wavevector.", "The remaining notes are on the crystal's structure and ground state.", "r²SCAN's large moments can open a gap in a chalcogenide or pnictide of Fe, Co or Ni that is really a metal, as FeSe is, though a real gap may also be over twice as wide.", "r²SCAN can choose the wrong magnetic order, or give one to a crystal that really has none."], "caution": "Some of these results are doubtful; see the notes after them.", "values": {"electron_mass_mₑ": 5.5, "electron_masses_by_direction_mₑ": {"in the ab plane": 5.1, "along c": 6.4}, "electron_density_of_states_mass_mₑ": 6.5, "effective_density_of_conduction_states_at_300_K_per_cm3": 4.1e+20, "distance_to_the_next_conduction_band_of_its_spin_eV": 0.04, "distance_to_the_conduction_bottom_of_the_other_spin_eV": 0.78, "hole_mass_mₑ": 3.3, "hole_masses_by_direction_mₑ": {"in the ab plane": 2.9, "along c": 4.5}, "hole_density_of_states_mass_mₑ": 3.8, "effective_density_of_valence_states_at_300_K_per_cm3": 1.9e+20, "distance_to_the_next_valence_band_of_its_spin_eV": 0.21, "distance_to_the_valence_top_of_the_other_spin_eV": 0.43}, "structure": {"cell": {"a": 7.082, "c": 35.065}, "sites": [["Ni", "3a", 0, 0, -0.0015], ["Mn", "3a", 0, 0, 0.1247], ["Mn", "3a", 0, 0, 0.4986], ["Mn", "3a", 0, 0, 0.6249], ["Cr", "3a", 0, 0, 0.3122], ["Cr", "3a", 0, 0, 0.8121], ["Cr", "9b", 0.1655, 0.8345, 0.8954], ["Cr", "9b", 0.1659, 0.8341, 0.3946], ["S", "3a", 0, 0, 0.1927], ["S", "3a", 0, 0, 0.4308], ["S", "3a", 0, 0, 0.6922], ["S", "3a", 0, 0, 0.933], ["S", "9b", 0.152, 0.848, 0.2685], ["S", "9b", 0.1519, 0.8481, 0.7683], ["S", "9b", 0.1759, 0.8241, 0.0219], ["S", "9b", 0.1811, 0.8189, 0.5222]], "relaxed_in": "r²SCAN", "starting_structure": "a guess, made by putting other elements into another crystal's structure, and relaxing or resizing it with learned potentials"}, "ground_state": {"method": "r²SCAN", "program": "dft", "energy_above_hull_meV_per_atom": 4, "magnetic_order": "ferrimagnetic"}, "notes_on_the_results": {"notes": ["The gap of these bands, 0.44 eV, is well under HSE06's, 1.51, but HSE06 can overstate the gaps of such compounds, so either may be the nearer.", "The real crystal may be a metal, without these band edges."], "on_the_method": {"known_error": "We have no test on magnets or on bands as narrow as its electrons' and holes', whose masses depend strongly on the functional, and whose real carriers often hop as small polarons."}}, "run_times": {"this_property": ["r²SCAN single point with band energies, 9 runs (28 atoms, 98 k-points, spin-polarised): from 57 s (bands at 1 k-point) to 3.8 min (bands at 160 k-points) on 16 vCPUs (AMD EPYC), summing to 22 min.", "BoltzTraP2, band interpolation and Boltzmann transport (28 atoms, 10 bands, 353 irreducible k-points): 4 s on 4 vCPUs (AMD EPYC).", "Together these used 5.9 vCPU-hours."]}}